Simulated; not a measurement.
{"material": "amorphous Mg₅₄Si₄₆ oxynitride with 39% N", "family": "silicate, aluminate and oxynitride glasses", "design": {"Al": 0, "Mg": 54, "Sr": 0, "La": 0, "Y": 0, "Sc": 0, "Ta": 0, "Ti": 0, "nitrogen": 39}, "nominal_atomic_percent": {"Mg": 24.3, "Si": 20.7, "O": 33.54, "N": 21.45}, "method": "One small cell of this glass, which a learned potential quenched from the melt. r²SCAN in the DFT code relaxed the atoms without spin, in a cell whose volume the potential had set, and HSE06 was run on the result. A gap lies between a cell's highest filled and lowest empty levels at Γ, so tail and defect states count. The formation energy is from the elements' crystals and O₂ and N₂ molecules, with no correction. The quench is many orders of magnitude faster than any real melt's, and the glass has no hydrogen or pores, so a deposited film may be denser or lighter. This composition may crystallise, unmix or lose nitrogen when it is really melted.", "check_against_measurements": "None of these values has been checked against measurements.", "atoms_in_the_cell": {"Mg": 19, "N": 16, "O": 27, "Si": 16}, "shows_crystalline_order": false, "formation_energy_ev_per_atom": -2.205, "r2scan_gap_ev": 2.91, "hse06_gap_ev": 3.766, "relaxation": {"converged": true, "steps": 6, "energy_change_ev": -0.104, "largest_force_left_ev_per_angstrom": 0.051}, "structure_from_the_learned_potential": {"cubic_cell_side_angstrom": 9.729, "positions_angstrom": {"Mg": [[5.414, 9.295, 9.66], [9.221, 7.126, 6.765], [7.826, 4.762, 8.06], [3.557, 7.448, 1.816], [8.342, 0.161, 1.335], [0.905, 1.77, 3.332], [2.747, 1.791, 8.033], [0.663, 3.512, 6.351], [6.89, 6.993, 2.819], [8.551, 4.489, 1.146], [3.84, 4.913, 6.824], [0.627, 6.887, 1.759], [2.019, 3.847, 1.759], [0.826, 9.021, 9.371], [5.337, 9.697, 3.231], [7.499, 0.156, 6.996], [5.069, 4.408, 2.621], [2.742, 7.714, 7.535], [0.968, 0.063, 6.237]], "N": [[3.346, 6.173, 5.327], [3.797, 2.919, 6.625], [7.182, 8.184, 8.203], [2.736, 5.563, 8.388], [8.315, 3.948, 4.865], [1.189, 3.089, 8.484], [3.315, 3.706, 3.787], [5.498, 0.783, 7.358], [7.397, 6.121, 6.467], [5.935, 5.617, 4.229], [8.998, 1.916, 6.953], [6.546, 3.456, 6.459], [7.391, 1.108, 4.997], [4.297, 0.947, 4.686], [8.136, 3.169, 9.337], [5.254, 8.037, 6.058]], "O": [[3.947, 7.737, 9.318], [1.685, 1.968, 5.186], [9.308, 0.441, 3.085], [6.537, 3.598, 1.631], [4.307, 5.552, 1.03], [0.202, 3.53, 2.665], [7.204, 8.797, 3.384], [9.091, 8.808, 5.445], [7.797, 5.872, 9.661], [2.204, 5.987, 2.752], [9.44, 0.856, 9.487], [4.684, 7.752, 3.377], [8.822, 5.868, 2.873], [6.511, 7.886, 1.04], [0.979, 4.931, 4.774], [2.535, 0.444, 9.34], [0.107, 5.264, 7.563], [9.071, 8.053, 0.64], [1.86, 8.619, 1.518], [5.429, 2.957, 8.929], [4.241, 9.67, 1.568], [0.82, 5.142, 0.553], [2.979, 9.545, 6.718], [6.667, 1.047, 0.683], [2.189, 1.708, 1.903], [5.27, 5.984, 8.004], [0.864, 8.243, 7.599]], "Si": [[1.226, 4.817, 8.713], [9.38, 2.243, 8.643], [2.546, 5.229, 4.173], [2.7, 0.325, 1.219], [6.661, 2.639, 0.312], [4.783, 6.892, 4.752], [6.924, 4.883, 5.422], [8.278, 9.643, 4.253], [4.102, 6.106, 9.248], [4.526, 0.017, 6.13], [6.267, 7.152, 7.194], [9.411, 4.617, 3.767], [7.664, 7.464, 9.705], [3.366, 2.358, 4.981], [5.35, 2.491, 7.311], [7.857, 2.482, 5.761]]}}, "structure_relaxed_by_dft": {"cubic_cell_side_angstrom": 9.729, "positions_angstrom": {"Mg": [[5.447, 9.299, 9.615], [9.227, 7.12, 6.784], [7.813, 4.759, 8.068], [3.63, 7.512, 1.77], [8.356, 0.181, 1.363], [0.957, 1.774, 3.325], [2.775, 1.805, 8.056], [0.671, 3.473, 6.352], [6.85, 7.017, 2.855], [8.547, 4.476, 1.143], [3.831, 4.934, 6.825], [0.633, 6.884, 1.767], [2.008, 3.866, 1.767], [0.813, 9.014, 9.387], [5.358, 9.72, 3.233], [7.489, 0.128, 6.958], [5.073, 4.389, 2.631], [2.729, 7.734, 7.545], [0.947, 0.076, 6.26]], "N": [[3.322, 6.201, 5.319], [3.815, 2.936, 6.617], [7.154, 8.19, 8.243], [2.723, 5.569, 8.385], [8.32, 3.957, 4.872], [1.193, 3.074, 8.462], [3.305, 3.709, 3.776], [5.488, 0.789, 7.351], [7.407, 6.134, 6.49], [5.922, 5.616, 4.248], [9.001, 1.877, 6.943], [6.573, 3.457, 6.494], [7.353, 1.141, 4.942], [4.277, 0.933, 4.683], [8.139, 3.162, 9.328], [5.261, 8.039, 6.047]], "O": [[3.954, 7.734, 9.304], [1.691, 1.989, 5.197], [9.353, 0.451, 3.103], [6.527, 3.582, 1.62], [4.298, 5.549, 1.026], [0.205, 3.515, 2.682], [7.24, 8.828, 3.331], [9.041, 8.846, 5.468], [7.801, 5.862, 9.664], [2.192, 5.967, 2.741], [9.445, 0.852, 9.493], [4.71, 7.742, 3.38], [8.841, 5.853, 2.871], [6.442, 7.809, 1.049], [0.989, 4.915, 4.788], [2.541, 0.433, 9.33], [0.106, 5.252, 7.562], [9.028, 8.056, 0.672], [1.87, 8.624, 1.505], [5.411, 2.935, 8.93], [4.258, 9.661, 1.556], [0.801, 5.123, 0.545], [2.97, 9.547, 6.717], [6.679, 1.038, 0.681], [2.22, 1.717, 1.879], [5.27, 5.968, 8.002], [0.849, 8.251, 7.61]], "Si": [[1.227, 4.797, 8.708], [9.374, 2.227, 8.634], [2.543, 5.233, 4.164], [2.725, 0.33, 1.199], [6.665, 2.628, 0.3], [4.773, 6.897, 4.76], [6.941, 4.892, 5.432], [8.278, 9.681, 4.238], [4.097, 6.104, 9.246], [4.515, 0.017, 6.133], [6.261, 7.167, 7.209], [9.421, 4.607, 3.772], [7.626, 7.449, 0.005], [3.376, 2.359, 4.979], [5.352, 2.495, 7.305], [7.851, 2.478, 5.759]]}}, "run_times": ["a learned potential's quench at 7 K/ps in LAMMPS, 4 melts to a run, 4 runs (400 to 402 atoms): 5,116 to 6,019 s each on 4 vCPUs (AMD EPYC).", "a learned potential's quench of 6 small cells in LAMMPS (82 atoms): 375 s on 4 vCPUs (AMD EPYC).", "r²SCAN relaxation, 6 runs (78 to 82 atoms): 18 to 30 s each on 16 vCPUs (AMD EPYC).", "r²SCAN single point, 6 runs (78 to 82 atoms): 5 to 9 s each on 16 vCPUs (AMD EPYC).", "HSE06 single point, 6 runs (78 to 82 atoms): 20 to 23 s each on 16 vCPUs (AMD EPYC)."]}